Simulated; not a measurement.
{"formula": "Y4Ni3Sn", "space_group": "Pmm2", "property": "orbital make-up of the electronic states", "method": {"name": "r²SCAN, with Löwdin's projections of the states", "program": "our DFT code", "known_error": "In our tests on 61 crystals, our DFT code and VASP agreed within 0.05 eV on a centre and 1 point on a share nine times in ten, but another choice of orbitals often changes a share by 10 to 60% of itself, and typically moves a centre by 0.1 eV, or by 0.3 for an early metal's d and 0.7 for a metal's p."}, "notes": ["Our DFT code projects the states on free atoms' orbitals, made orthogonal by Löwdin's method, and our own script averages over energy, so counts and shares are approximate.", "A shell's centre is the mean energy of the middle 80% of its filled states, over all its element's atoms, and its marks are the means around their 10% and 90% points. Its count includes its share of the bonds, so a formally empty shell has one too.", "Energies are from the Fermi level, and states are counted down to −12 eV, or −17 for Y 4d, Sn 5s and Sn 5p. A shell may have gaps between its marks, so its centre is a mean and needn't be a level. Weight in a distant band can pull a mark far out, and the centre too.", "Densities of states are of both spins, and are converged to about 5%, except beside narrow peaks and in dips. Those at the Fermi level are averaged over about 0.1 eV, so beside a steep edge they take in its tail.", "The rest of the states lies in shells that aren't named, such as most elements' outer s, or in no orbital, as between the atoms. Most metals' empty p shells aren't projected on, so their neighbours' counts and shares take in part of that weight.", "The d shell of Y is wide enough to take in part of the neighbours' states, so its weight in the filled states and at the Fermi level can be too high.", "These states are calculated without spin–orbit coupling, which would split Sn 5p."], "values": {"filled_shells": {"Y 4d": {"electrons_per_atom": 2.1, "centre_eV": -1.89, "lower_mark_eV": -4.1, "upper_mark_eV": -0.3}, "Ni 3d": {"electrons_per_atom": 8.9, "centre_eV": -1.8, "lower_mark_eV": -2.6, "upper_mark_eV": -1.0}, "Sn 5s": {"electrons_per_atom": 1.3, "centre_eV": -7.82, "lower_mark_eV": -8.6, "upper_mark_eV": -4.9}, "Sn 5p": {"electrons_per_atom": 3.2, "centre_eV": -2.39, "lower_mark_eV": -4.1, "upper_mark_eV": -0.5}}, "states_at_the_fermi_level_per_eV_per_atom": 0.79, "mean_states_per_eV_per_atom_in_ranges_from_the_fermi_level": {"−1.5 to 0 eV": 1.17, "−0.3 to 0 eV": 0.67, "0 to 0.3 eV": 0.99, "0 to 1.5 eV": 0.91}, "shares_at_the_fermi_level_percent": {"Y 4d": 54, "Ni 3d": 18, "Sn 5p": 8, "the rest": 20}, "states_at_the_fermi_level_per_eV_per_atom_of_its_element": {"Y 4d": 0.86, "Ni 3d": 0.37, "Sn 5s": 0.027, "Sn 5p": 0.51}}, "structure": {"cell": {"a": 4.014, "b": 4.243, "c": 10.372}, "sites": [["Y", "1a", 0, 0, 0], ["Y", "1b", 0, 0.5, 0.311], ["Y", "1c", 0.5, 0, 0.5136], ["Y", "1d", 0.5, 0.5, 0.7766], ["Ni", "1a", 0, 0, 0.711], ["Ni", "1b", 0, 0.5, 0.5891], ["Ni", "1c", 0.5, 0, 0.2392], ["Sn", "1d", 0.5, 0.5, 0.0826]], "relaxed_in": "r²SCAN", "starting_structure": "a guess, made by putting other elements into a known structure and scaling its cell"}, "ground_state": {"method": "r²SCAN", "program": "our DFT code", "energy_above_hull_meV_per_atom": 96, "magnetic_order": "none"}, "notes_on_the_results": {"notes": ["Within 1.5 eV of the Fermi level the density of states, per eV and atom and averaged over about 0.1 eV, is highest (2.31) at the lower end of that range. Within 1.5 eV of the Fermi level it is lowest (0.60) at −0.45 eV."]}, "run_times": {"this_property": ["Our DFT code, r²SCAN single point with density of states (8 atoms, 324 k-points, 1,792-point k-mesh for the density of states): 46 s on 16 vCPUs (AMD EPYC)."]}}